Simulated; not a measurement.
{"formula": "Y5O4(TeO3)2Br3", "space_group": "C2/m", "property": "orbital make-up of the electronic states", "method": {"name": "r²SCAN, with Löwdin's projections of the states", "program": "our DFT code", "known_error": "In our tests on 61 crystals, our DFT code and VASP agreed within 0.05 eV on a centre and 1 point on a share nine times in ten, but another choice of orbitals often changes a share by 10 to 60% of itself, and typically moves a centre by 0.1 eV, or by 0.3 for an early metal's d and 0.7 for a metal's p."}, "notes": ["Our DFT code projects the states on free atoms' orbitals, made orthogonal by Löwdin's method, and our own script averages over energy, so counts and shares are approximate.", "A shell's centre is the mean energy of the middle 80% of its filled states, over all its element's atoms, and its marks are the means around their 10% and 90% points. Its count includes its share of the bonds, so a formally empty shell has one too.", "What a shell has below the lowest energy that is counted, as in the 2s bands of N, O and F, is left out, so its count can be short.", "Energies are from the valence-band top, and states are counted down to −12 eV, or −17 for Te 5s. A shell may have gaps between its marks, so its centre is a mean and needn't be a level. Weight in a distant band can pull a mark far out, and the centre too.", "The shares of the highest filled and the lowest empty state are means over any states that are degenerate with them. Those within 0.3 eV can differ, since a flatter band nearby can outweigh that state.", "The rest of the states lies in shells that aren't named, such as most elements' outer s, or in no orbital, as between the atoms. Most metals' empty p shells aren't projected on, so their neighbours' counts and shares take in part of that weight.", "The d shell of Y is wide enough to take in part of the neighbours' states, so its weight in the filled states can be too high.", "These states are calculated without spin–orbit coupling, which would split Br 4p and Te 5p.", "The remaining notes are on the crystal's structure and ground state.", "The gap in r²SCAN is typically 20 to 30% too narrow, by our tests.", "With spin–orbit coupling a gap in r²SCAN is usually too narrow, so it needn't be nearer the real one than the gap without."], "values": {"filled_shells": {"Y 4d": {"electrons_per_atom": 1.2, "centre_eV": -2.35, "lower_mark_eV": -4.4, "upper_mark_eV": -0.9}, "Te 5s": {"electrons_per_atom": 1.3, "centre_eV": -8.19, "lower_mark_eV": -9.6, "upper_mark_eV": -1.0}, "Te 5p": {"electrons_per_atom": 1.9, "centre_eV": -4.3, "lower_mark_eV": -5.2, "upper_mark_eV": -1.3}, "Br 4p": {"electrons_per_atom": 5.5, "centre_eV": -1.05, "lower_mark_eV": -2.6, "upper_mark_eV": -0.2}, "O 2p": {"electrons_per_atom": 4.9, "centre_eV": -2.17, "lower_mark_eV": -4.7, "upper_mark_eV": -0.6}}, "shares_within_0.3_eV_of_the_valence_band_top_percent": {"Br 4p": 56, "O 2p": 37, "Te 5s": 3, "Te 5p": 2, "Y 4d": 2, "the rest": 1}, "shares_within_0.3_eV_of_the_conduction_band_bottom_percent": {"Te 5p": 56, "O 2p": 19, "Y 4d": 9, "Br 4p": 1, "the rest": 15}, "shares_of_the_highest_filled_state_percent": {"O 2p": 49, "Br 4p": 47, "Y 4d": 2, "the rest": 1}, "shares_of_the_lowest_empty_state_percent": {"Te 5p": 57, "O 2p": 17, "Y 4d": 10, "Br 4p": 1, "the rest": 15}}, "structure": {"cell": {"a": 12.251, "b": 5.538, "c": 10.281, "beta": 91.7}, "sites": [["Y", "2a", 0, 0, 0], ["Y", "4i", 0.2917, 0, 0.0964], ["Y", "4i", 0.3972, 0, 0.7844], ["Te", "4i", 0.0819, 0, 0.6818], ["Br", "2d", 0, 0.5, 0.5], ["Br", "4i", 0.1781, 0, 0.3549], ["O", "4i", 0.226, 0, 0.7345], ["O", "8j", 0.0487, 0.2451, 0.8051], ["O", "8j", 0.1458, 0.2515, 0.0548]], "relaxed_in": "r²SCAN", "starting_structure": "a guess, made by putting other elements into another crystal's structure, and relaxing or resizing it with learned potentials"}, "ground_state": {"method": "r²SCAN", "program": "our DFT code", "energy_above_hull_meV_per_atom": 0, "magnetic_order": "none"}, "run_times": {"this_property": ["Our DFT code, r²SCAN single point with density of states (20 atoms, 75 k-points, 726-point k-mesh for the density of states): 76 s on 16 vCPUs (Intel Xeon)."]}}